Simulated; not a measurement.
{"material": "Fm-3m NaBr(100) on P4₂/mnm FeGa₃(001)", "family": "junctions of semiconductors and insulators", "design": {"substrate": "FeGa3", "film": "NaBr", "fit": 1}, "method": "One abrupt interface between two stoichiometric slabs in vacuum, at 0 K, with the film strained to the substrate. Indices are on the axes of each space group's standard setting. Each crystal was relaxed beforehand in r²SCAN+rVV10 in VASP. The learned potential PET-MAD ranked its faces and endings, and with D3 chose the arrangement, and but for magnetic metals and some other magnets set the film's thinning and inner displacements and each slab's far face, which DFT holds as they are. r²SCAN+rVV10 in our DFT code (PAW, 480 eV, dipole correction) relaxed up to 6 Å on each side of the interface, and the same atoms of each slab alone, for up to three pairs of endings. The values are those of the pair with the highest work of separation less the cost of its two cuts, which is the potential's less what the bare slabs gain in DFT. Band edges are those of the unstrained bulk crystals in HSE06, plus any spin–orbit shift from r²SCAN in VASP, lined up by the atoms' potentials in each slab's middle, and followed to the interface along any field there.", "check_against_measurements": {"summary": "The valence offsets were compared with published measurements on 103 pairs, whatever face was measured, and the conduction offsets on 40, many of them derived from measured gaps. They were 0.91 and 0.93 eV off (root mean square). Half of the valence offsets were within 0.38 eV, but 19 missed by over 1 eV, and the worst by 3.9 eV. Sorted afterwards, those with a face that is said to be made neutral by a partly filled plane, or with a warning of a field, did no better than predicting no change, and those with a gap of over 6 eV were about 1.2 eV off. The work and the dipole are unchecked. About a fifth of the library was added after this comparison: most of its magnets, ordered alloys and semimetals, every crystal of over 24 atoms, and those with Pr, Nd or a noble gas.", "properties": {"valence offset": {"bar": "missed, with a mean error in a change of 0.92 eV, against a bar of 0.35 and 1.76 for predicting no change", "least_change_taken_as_resolved": "0.95 eV"}, "conduction offset": {"bar": "missed, with a mean error in a change of 0.70 eV, against a bar of 0.35 and 1.42 for predicting no change", "least_change_taken_as_resolved": "0.95 eV"}}}, "known_limit": "Our DFT code often warns that a k-mesh, which is shifted off Γ, lacks the crystal's symmetry. For 107 bulk crystals with that warning, the HSE06 gaps were within 0.1 eV of VASP's. Its effect on the slabs is untested.", "warnings": ["Nothing tests how far the two crystals would react in time, or whether this interface could be grown. Other faces, endings or oxygen contents can give very different values."], "caution": "Some of these results are doubtful; see the notes after them.", "substrate": {"formula": "FeGa3", "space_group": "P4_2/mnm", "lattice_lengths_A": [6.168, 6.168, 6.461], "face": "(001)", "cells_in_the_ending": 1, "outer_planes_before_relaxing": "Ga₂, Fe₂Ga₂ at 1.7 Å (the cut goes through a plane of Ga₄, and leaves it partly filled, with Ga₂)", "on_the_relaxed_bare_face": "each element's outermost atom lies at a depth of 0.0 Å for Ga and 1.3 Å for Fe", "hse06_gap_eV": 0.92, "r2scan_rvv10_gap_without_spin_orbit_coupling_eV": 0.58, "spin_orbit_coupling_included": true, "bare_ionisation_energy_eV": 4.7, "bare_electron_affinity_eV": 3.78}, "film": {"formula": "NaBr", "space_group": "Fm-3m", "lattice_lengths_A": [5.89, 5.89, 5.89], "face": "(100)", "cells_in_the_ending": 1, "outer_planes_before_relaxing": "NaBr, NaBr at 2.9 Å", "on_the_relaxed_bare_face": "each element's outermost atom lies at a depth of 0.0 Å for Br and 0.1 Å for Na", "note": "The lattice lengths are the unstrained crystal's, and the bare levels the strained film's.", "hse06_gap_eV": 5.34, "r2scan_rvv10_gap_without_spin_orbit_coupling_eV": 5.01, "spin_orbit_coupling_included": true, "bare_ionisation_energy_eV": 6.83, "bare_electron_affinity_eV": 1.5}, "fit": "2 cells of NaBr(100) on 1 of FeGa₃(001), with [010] along [100], in 38.0 Å² and 84 atoms; the film is strained by +4.7% and +4.7% in the plane and −1.8% along its normal", "values": {"valence_offset_eV": -2.89, "conduction_offset_eV": 1.52, "work_of_separation_J_per_m2": 0.34, "shortest_distance_across_A": 2.77, "interface_dipole_eV": -0.76, "alignment": "straddling (type I), with the lower conduction edge in FeGa₃ and the higher valence edge in FeGa₃"}, "standard_errors": {}, "definitions": {"valence_offset_eV": "The film's valence edge less the substrate's.", "conduction_offset_eV": "The film's conduction edge less the substrate's.", "work_of_separation_J_per_m2": "The energy to part the interface into two relaxed slabs, with the film still strained.", "shortest_distance_across_A": "The shortest distance between an atom of the substrate and one of the film.", "interface_dipole_eV": "How far joining raises the film's levels against the substrate's, from where a common vacuum level puts them."}, "search": ["the learned potential PET-MAD, with D3's dispersion, relaxed 32 placings of 2 pairs of endings, and has a work of separation of 0.43 J/m² for this one", "FeGa₃ ends, before relaxing and in one cell of its face, in Ga₂, Fe₂Ga₂ at 1.7 Å (the cut goes through a plane of Ga₄, and leaves it partly filled, with Ga₂)", "NaBr ends, before relaxing and in one cell of its face, in NaBr, NaBr at 2.9 Å"], "other_endings": ["in the same DFT with FeGa₃ ending in another arrangement of the same planes, which ranks 0.06 J/m² behind: valence offset −2.73 eV, conduction offset +1.69 eV, dipole −0.71 eV and work of separation 0.32 J/m², with a bare ionisation energy of 4.82 eV for FeGa₃ and Br–Ga nearest across (its joined cell's furthest atom, of Ga, moved 0.36 Å; less sure, for next to no gap in the joined cell and states deep in a bare slab's gap)"], "bonding": "shortest distance across 2.77 Å (Br–Ga, the film's atom first); contacts within 1.17 times their covalent radii and 0.7 Å of both atoms' shortest: Br–Ga 2.6 per nm² at 2.77 Å, Na–Ga 2.6 per nm² at 3.25 Å", "structure": {"cell_A": [[6.168, 0.0, 0.0], [0.0, 6.168, 0.0], [0.0, 0.0, 56.0]], "symbols": "Ga Ga Fe Fe Ga Ga Ga Ga Ga Ga Fe Fe Ga Ga Ga Ga Ga Ga Fe Fe Ga Ga Ga Ga Ga Ga Fe Fe Ga Ga Ga Ga Ga Ga Fe Fe Ga Ga Ga Ga Ga Ga Fe Fe Ga Ga Ga Ga Ga Ga Fe Fe Ga Ga Ga Ga Na Br Na Br Na Br Na Br Na Br Na Br Na Br Na Br Na Br Na Br Na Br Na Br Na Br Na Br", "substrate_atoms": 56, "positions_from_the_learned_potential_A": [[4.3, 3.47, 7.09], [5.2, 1.05, 6.99], [5.19, 5.21, 8.31], [0.89, 0.9, 8.45], [0.48, 3.2, 8.17], [3.0, 6.12, 8.13], [0.97, 5.2, 9.89], [5.19, 0.99, 9.9], [4.06, 4.05, 10.02], [2.16, 2.09, 10.02], [4.05, 2.12, 11.59], [2.13, 4.04, 11.59], [0.0, 3.09, 11.56], [3.09, 6.16, 11.57], [2.13, 2.13, 13.12], [4.04, 4.04, 13.12], [5.21, 0.96, 13.29], [0.96, 5.21, 13.29], [5.2, 5.2, 14.82], [0.97, 0.97, 14.82], [0.0, 3.08, 14.82], [3.08, 0.0, 14.82], [0.96, 5.21, 16.35], [5.21, 0.96, 16.35], [4.04, 4.04, 16.52], [2.13, 2.13, 16.52], [4.05, 2.12, 18.05], [2.12, 4.05, 18.05], [0.0, 3.08, 18.05], [3.08, 0.0, 18.05], [2.13, 2.13, 19.58], [4.04, 4.04, 19.58], [5.21, 0.96, 19.75], [0.96, 5.21, 19.75], [5.2, 5.2, 21.28], [0.97, 0.97, 21.28], [0.0, 3.08, 21.28], [3.08, 0.0, 21.28], [0.96, 5.21, 22.81], [5.21, 0.96, 22.81], [4.04, 4.04, 22.98], [2.13, 2.13, 22.98], [4.05, 2.12, 24.51], [2.13, 4.04, 24.51], [6.17, 3.1, 24.55], [3.07, 6.16, 24.54], [2.1, 2.1, 26.05], [4.06, 4.02, 26.11], [5.2, 0.95, 26.16], [1.0, 5.17, 26.25], [5.28, 5.29, 27.67], [0.94, 0.96, 27.77], [0.04, 3.17, 28.0], [2.97, 5.72, 28.01], [5.08, 1.02, 29.08], [2.74, 2.06, 28.8], [4.96, 3.71, 48.89], [4.96, 0.62, 49.01], [4.97, 0.63, 46.08], [4.95, 3.71, 46.04], [4.96, 3.71, 43.16], [4.96, 0.63, 43.16], [4.96, 0.63, 40.26], [4.96, 3.71, 40.26], [4.96, 3.71, 37.37], [4.96, 0.63, 37.37], [4.96, 0.63, 34.59], [4.97, 3.71, 34.38], [4.95, 3.74, 31.4], [4.98, 0.61, 31.75], [1.88, 0.63, 48.89], [1.87, 3.71, 49.01], [1.89, 3.72, 46.08], [1.87, 0.62, 46.04], [1.87, 0.63, 43.16], [1.87, 3.71, 43.16], [1.87, 3.71, 40.26], [1.87, 0.63, 40.26], [1.87, 0.63, 37.37], [1.87, 3.71, 37.37], [1.89, 3.68, 34.45], [1.89, 0.61, 34.43], [1.8, 0.52, 31.54], [1.9, 3.67, 31.46]], "relaxed_positions_A": [[4.3, 3.47, 7.09], [5.2, 1.05, 6.99], [5.19, 5.21, 8.31], [0.89, 0.9, 8.45], [0.48, 3.2, 8.17], [3.0, 6.12, 8.13], [0.97, 5.2, 9.89], [5.19, 0.99, 9.9], [4.06, 4.05, 10.02], [2.16, 2.09, 10.02], [4.05, 2.12, 11.59], [2.13, 4.04, 11.59], [0.0, 3.09, 11.56], [3.09, 6.16, 11.57], [2.13, 2.13, 13.12], [4.04, 4.04, 13.12], [5.21, 0.96, 13.29], [0.96, 5.21, 13.29], [5.2, 5.2, 14.82], [0.97, 0.97, 14.82], [0.0, 3.08, 14.82], [3.08, 0.0, 14.82], [0.96, 5.21, 16.35], [5.21, 0.96, 16.35], [4.04, 4.04, 16.52], [2.13, 2.13, 16.52], [4.05, 2.12, 18.05], [2.12, 4.05, 18.05], [0.0, 3.08, 18.05], [3.08, 0.0, 18.05], [2.13, 2.13, 19.58], [4.04, 4.04, 19.58], [5.21, 0.96, 19.75], [0.96, 5.21, 19.75], [5.2, 5.2, 21.28], [0.97, 0.97, 21.28], [0.0, 3.08, 21.28], [3.08, 0.0, 21.28], [0.96, 5.21, 22.81], [5.21, 0.96, 22.81], [4.04, 4.04, 22.98], [2.13, 2.13, 22.98], [4.05, 2.12, 24.51], [2.13, 4.04, 24.52], [6.17, 3.11, 24.53], [3.07, 6.16, 24.53], [2.12, 2.12, 26.05], [4.07, 4.02, 26.07], [5.17, 0.96, 26.15], [1.02, 5.16, 26.28], [5.29, 5.31, 27.65], [0.93, 0.97, 27.79], [0.01, 3.17, 27.96], [3.01, 5.73, 27.93], [5.06, 1.01, 29.08], [2.71, 2.0, 28.88], [4.95, 3.66, 48.93], [4.95, 0.57, 49.05], [4.96, 0.58, 46.12], [4.95, 3.66, 46.08], [4.95, 3.66, 43.19], [4.95, 0.58, 43.19], [4.95, 0.58, 40.3], [4.95, 3.66, 40.3], [4.95, 3.66, 37.41], [4.95, 0.58, 37.41], [4.94, 0.58, 34.6], [4.95, 3.65, 34.46], [4.89, 3.69, 31.38], [4.9, 0.51, 31.8], [1.87, 0.58, 48.93], [1.87, 3.66, 49.05], [1.88, 3.67, 46.12], [1.86, 0.57, 46.08], [1.86, 0.58, 43.19], [1.86, 3.66, 43.19], [1.86, 3.66, 40.3], [1.86, 0.58, 40.3], [1.86, 0.58, 37.41], [1.86, 3.66, 37.41], [1.87, 3.63, 34.45], [1.85, 0.55, 34.49], [1.72, 0.43, 31.56], [1.84, 3.59, 31.49]], "largest_force_eV_per_A": 0.036}, "notes_on_the_results": {"warnings": ["FeGa₃'s bare levels, and so the dipole, are those of its partly filled plane, and may be far from a real surface's. So may the line-up, where the crystals hardly bond."]}, "run_times": ["structure search with the learned potential PET-MAD and D3 (84 atoms): 134 s on 16 vCPUs (Intel Xeon).", "r²SCAN+rVV10 potentials and edges of a bulk crystal in our DFT code, 2 runs (2 to 16 atoms): 4 to 7 s each on 16 vCPUs (AMD EPYC).", "HSE06 band edges of a bulk crystal in our DFT code (16 atoms): 9 s on 60 vCPUs (AMD EPYC).", "HSE06 band edges of a bulk crystal in our DFT code (2 atoms): 5 s on 16 vCPUs (AMD EPYC).", "r²SCAN+rVV10 relaxation of a slab in our DFT code, 5 runs (28 to 84 atoms): 19 to 783 s each on 16 vCPUs (AMD EPYC, Intel Xeon).", "r²SCAN+rVV10 single point of a slab in our DFT code, 5 runs (28 to 84 atoms): 8 to 226 s each on 16 vCPUs (AMD EPYC)."]}